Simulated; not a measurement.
{"material": "I4/mcm W₅Si₃(100) on Fm-3m PbSe(100)", "family": "metals on semiconductors and insulators", "design": {"substrate": "PbSe", "film": "W5Si3", "fit": 1}, "method": "One abrupt interface between two stoichiometric slabs in vacuum, at 0 K, with the film strained to the substrate. Indices are on the axes of each space group's standard setting. Each crystal was relaxed beforehand in r²SCAN+rVV10 in VASP. The learned potential PET-MAD ranked its faces and endings, and with D3 chose the arrangement, and but for magnetic metals and some other magnets set the film's thinning and inner displacements and each slab's far face, which DFT holds as they are. r²SCAN+rVV10 in our DFT code (PAW, 480 eV, dipole correction) relaxed up to 6 Å on each side of the interface, and the same atoms of each slab alone, for up to three pairs of endings. The values are those of the pair with the highest work of separation less the cost of its two cuts, which is the potential's. Band edges are those of the unstrained bulk crystals in HSE06, plus any spin–orbit shift, lined up by the atoms' potentials in each slab's middle, and followed to the interface along any field there. The spin–orbit shifts of PbSe are HSE06's own, on that build. They're how far the whole zone's edges move, against the mean potential, when the coupling is turned on.", "check_against_measurements": {"summary": "The barriers were compared with published measurements on 249 pairs, whatever face was measured and with a pair's two barriers related by its measured gap, and were 0.45 eV off for electrons and 0.53 for holes (root mean square), with the largest misses on wide gaps. Their differences between two substrates under one metal beat predicting none, though for electrons only narrowly without the gaps of over 5 eV, but those between two metals on one substrate didn't: they were 0.44 eV off against 0.38, though 70% of those measured at 0.2 eV or more had the right sign. The works were compared with those of 62 pairs, mostly from liquid drops on ceramics or glass and then raised by 28% (the median by which the solid metals' calculated surface energies exceed their liquids' measured surface tensions), and were 0.76 J/m² too high on average, most of all on nitrides, SiC and diamond, and their differences were worse than predicting none (1.04 against 0.54 J/m²). The dipole is unchecked. Where two metals' barriers were calculated to differ by 0.65 eV or more, the measured difference was typically a third of that, so a ranking of metals is the calculation's, and may not hold in real contacts. The 25 electron barriers that were calculated at 0.6 eV or less, with 1.5 eV or more for holes, were 0.5 eV too low on average. About a fifth of the library was added after this comparison: most of its magnets, ordered alloys and semimetals, every crystal of over 24 atoms, and those with Pr, Nd or a noble gas. Eleven electron barriers with those metals, seven of them Cr's, were then 0.77 eV off, or 0.43 without Cr on BN, which was 2.2 eV too low. Three more were stopped unfinished.", "properties": {"electron barrier": {"bar": "missed, with an error in a change of substrate of 0.63 eV, against a bar of 0.40 and 1.31 for predicting no change", "least_change_taken_as_resolved": "0.65 eV"}, "hole barrier": {"bar": "missed, with an error in a change of substrate of 0.80 eV, against a bar of 0.40 and 1.71 for predicting no change", "least_change_taken_as_resolved": "0.8 eV"}}, "failed": {"a barrier's change between two metals on one substrate": "an error of 0.44 eV, against a bar of 0.40 and 0.38 for predicting no change", "work of separation": "an error in a change of 1.04 J/m², against a bar of 0.45 and 0.54 for predicting no change"}}, "known_limit": "Against measurements of liquid metals on crystals with a gap, this method's works of separation did worse than predicting no change. They are those of ideal, clean faces, and can be many times the measured ones, above all on diamond, SiC and nitrides. Our DFT code often warns that a k-mesh, which is shifted off Γ, lacks the crystal's symmetry. For 107 bulk crystals with that warning, the HSE06 gaps were within 0.1 eV of VASP's. Its effect on the slabs is untested.", "warnings": ["Nothing tests how far the two crystals would react in time, or whether this interface could be grown. Other faces, endings or oxygen contents can give very different values."], "caution": "Some of these results are doubtful; see the notes after them.", "substrate": {"formula": "PbSe", "space_group": "Fm-3m", "lattice_lengths_A": [6.145, 6.145, 6.145], "face": "(100)", "cells_in_the_ending": 1, "outer_planes_before_relaxing": "PbSe, PbSe at 3.1 Å", "on_the_relaxed_bare_face": "each element's outermost atom lies at a depth of 0.0 Å for Se and 0.1 Å for Pb", "hse06_gap_eV": 0.15, "r2scan_rvv10_gap_without_spin_orbit_coupling_eV": 0.57, "spin_orbit_coupling_included": true, "bare_ionisation_energy_eV": 4.52, "bare_electron_affinity_eV": 4.37}, "film": {"formula": "W5Si3", "space_group": "I4/mcm", "lattice_lengths_A": [9.595, 9.595, 4.925], "face": "(100)", "cells_in_the_ending": 1, "outer_planes_before_relaxing": "W₂, Si₂ at 1.0 Å, W₂ at 1.9 Å, W₂Si₂ at 2.7 Å", "on_the_relaxed_bare_face": "each element's outermost atom lies at a depth of 0.0 Å for W and 0.5 Å for Si", "note": "The lattice lengths are the unstrained crystal's, and the bare levels the strained film's.", "bare_work_function_eV": 4.48}, "fit": "2 cells of W₅Si₃(100) on 5 of PbSe(100), with [001] along [01-3], in 94.4 Å² and 176 atoms; the film is strained by +1.3% and −1.4% in the plane and +0.2% along its normal", "values": {"electron_barrier_eV": null, "hole_barrier_eV": null, "work_of_separation_J_per_m2": 1.49, "shortest_distance_across_A": 2.51, "interface_dipole_eV": null}, "standard_errors": {"electron_barrier_eV": null, "hole_barrier_eV": null, "interface_dipole_eV": null}, "definitions": {"electron_barrier_eV": "The substrate's conduction edge less the Fermi level.", "hole_barrier_eV": "The Fermi level less the substrate's valence edge.", "work_of_separation_J_per_m2": "The energy to part the interface into two relaxed slabs, with the film still strained.", "shortest_distance_across_A": "The shortest distance between an atom of the substrate and one of the film.", "interface_dipole_eV": "How far joining raises the film's levels against the substrate's, from where a common vacuum level puts them.", "standard_errors": "Rough allowances for tied endings, a field in a slab, charge in r²SCAN's bands or a semimetal's gap on the k-mesh. They aren't statistical, and leave out the method's own error."}, "search": ["the learned potential PET-MAD, with D3's dispersion, relaxed 32 placings, and has a work of separation of 1.55 J/m² for this one", "PbSe ends, before relaxing and in one cell of its face, in PbSe, PbSe at 3.1 Å", "W₅Si₃ ends, before relaxing and in one cell of its face, in W₂, Si₂ at 1.0 Å, W₂ at 1.9 Å, W₂Si₂ at 2.7 Å"], "other_endings": [], "bonding": "shortest distance across 2.51 Å (W–Se, the film's atom first); contacts within 1.17 times their covalent radii and 0.7 Å of both atoms' shortest: W–Se 6.4 per nm² at 2.51–2.72 Å, Si–Pb 1.1 per nm² at 2.93 Å, W–Pb 5.3 per nm² at 3.01–3.55 Å", "structure": {"cell_A": [[4.345, 8.69, 0.0], [-8.69, 4.345, 0.0], [0.0, 0.0, 51.2]], "symbols": "Pb Se Pb Se Pb Se Pb Se Pb Se Pb Se Pb Se Pb Se Pb Se Pb Se Pb Se Pb Se Pb Se Pb Se Pb Se Pb Se Pb Se Pb Se Pb Se Pb Se Pb Se Pb Se Pb Se Pb Se Pb Se Pb Se Pb Se Pb Se Pb Se Pb Se Pb Se Pb Se Pb Se Pb Se Pb Se Pb Se Pb Se Pb Se Pb Se Pb Se W W Si Si W W W W Si Si W W Si Si W W W W Si Si W W W W Si Si W W Si Si W W W W Si Si W W W W Si Si W W Si Si W W W W Si Si W W W W Si Si W W Si Si W W W W Si Si W W W W Si Si W W Si Si W W W W Si Si W W W W Si Si W W Si Si W W", "substrate_atoms": 80, "positions_from_the_learned_potential_A": [[-2.18, 6.52, 6.53], [-4.35, 4.34, 6.51], [-4.35, 4.34, 9.41], [-2.18, 6.51, 9.42], [-2.17, 6.52, 12.62], [-4.35, 4.35, 12.62], [-4.35, 4.35, 15.69], [-2.17, 6.52, 15.69], [-2.17, 6.52, 18.76], [-4.35, 4.35, 18.76], [-4.35, 4.35, 21.84], [-2.17, 6.52, 21.84], [-2.29, 6.55, 24.77], [-4.31, 4.36, 24.83], [-4.76, 4.39, 29.73], [-2.08, 6.71, 29.52], [-2.18, 10.86, 6.53], [-4.35, 8.68, 6.51], [-4.35, 8.69, 9.41], [-2.18, 10.86, 9.42], [-2.17, 10.86, 12.62], [-4.35, 8.69, 12.62], [-4.35, 8.69, 15.69], [-2.17, 10.86, 15.69], [-2.17, 10.86, 18.76], [-4.35, 8.69, 18.76], [-4.35, 8.69, 21.84], [-2.17, 10.86, 21.84], [-2.17, 10.93, 24.99], [-4.33, 8.69, 24.87], [-3.97, 9.55, 29.22], [-2.02, 11.3, 28.08], [-6.52, 6.52, 6.53], [-4.35, 13.03, 6.51], [4.34, 8.69, 9.41], [-6.52, 6.51, 9.42], [-6.52, 6.52, 12.62], [0.0, 0.0, 12.62], [0.0, 0.0, 15.69], [-6.52, 6.52, 15.69], [-6.52, 6.52, 18.76], [0.0, 0.0, 18.76], [0.0, 0.0, 21.84], [-6.52, 6.52, 21.84], [-6.49, 6.55, 24.85], [4.34, 8.69, 24.8], [-0.1, 0.07, 27.9], [-7.18, 6.83, 28.03], [2.17, 6.52, 6.53], [-0.0, 4.34, 6.51], [-0.0, 4.34, 9.41], [2.17, 6.51, 9.42], [2.17, 6.52, 12.62], [0.0, 4.35, 12.62], [0.0, 4.35, 15.69], [2.17, 6.52, 15.69], [2.17, 6.52, 18.76], [0.0, 4.35, 18.76], [0.0, 4.35, 21.84], [2.17, 6.52, 21.84], [2.16, 6.48, 24.83], [0.05, 4.33, 24.72], [-0.79, 4.43, 27.69], [1.61, 6.34, 28.12], [-2.18, 2.17, 6.53], [-0.0, 8.68, 6.51], [-0.0, 8.69, 9.41], [-2.18, 2.17, 9.42], [-2.17, 2.17, 12.62], [0.0, 8.69, 12.62], [0.0, 8.69, 15.69], [-2.17, 2.17, 15.69], [-2.17, 2.17, 18.76], [0.0, 8.69, 18.76], [0.0, 8.69, 21.84], [-2.17, 2.17, 21.84], [-2.27, 2.14, 24.79], [-0.01, 8.68, 24.9], [-0.18, 8.75, 28.14], [-2.5, 2.07, 27.95], [1.36, 7.79, 44.69], [-0.76, 0.7, 44.69], [-2.95, 1.78, 44.06], [-5.15, 11.03, 44.05], [-7.68, 4.15, 43.02], [-0.42, 8.66, 43.03], [-0.79, 2.06, 42.3], [2.46, 8.58, 42.3], [-5.14, 4.23, 42.65], [-1.88, 10.75, 42.65], [-3.76, 2.19, 41.67], [-4.34, 10.63, 41.66], [-8.54, 4.58, 40.71], [0.44, 8.24, 40.71], [-6.29, 3.45, 40.29], [-1.82, 9.36, 40.29], [2.59, 7.16, 39.71], [-2.01, 1.31, 39.71], [-3.88, 10.4, 39.19], [-4.22, 2.41, 39.2], [-0.02, 8.46, 38.3], [-8.09, 4.35, 38.3], [-1.88, 10.75, 37.58], [-5.14, 4.23, 37.58], [2.46, 8.58, 37.58], [-0.79, 2.06, 37.58], [-4.82, 10.87, 36.86], [-3.28, 1.95, 36.85], [-0.97, 8.93, 35.95], [-7.14, 3.87, 35.96], [1.25, 7.83, 35.45], [-0.66, 0.64, 35.46], [-5.08, 2.82, 34.88], [-3.03, 9.98, 34.87], [-2.84, 1.72, 34.44], [-5.28, 11.07, 34.43], [-7.62, 4.09, 33.5], [-0.52, 8.7, 33.47], [-0.77, 2.05, 32.92], [2.46, 8.58, 32.92], [-5.15, 4.24, 32.66], [-1.87, 10.75, 32.5], [-3.67, 2.22, 32.11], [-6.59, 6.28, 32.13], [-8.53, 4.57, 31.16], [-1.66, 3.83, 31.19], [0.5, 2.81, 30.27], [-1.97, 1.33, 30.32], [-0.81, 3.44, 44.69], [1.41, 5.05, 44.69], [-0.78, 6.13, 44.06], [-7.32, 6.68, 44.05], [-5.51, 8.5, 43.02], [-2.59, 4.32, 43.03], [1.38, 6.41, 42.3], [0.29, 4.23, 42.3], [-2.97, 8.58, 42.65], [-4.05, 6.41, 42.65], [-1.59, 6.53, 41.67], [-6.51, 6.28, 41.66], [-6.37, 8.92, 40.71], [-1.74, 3.89, 40.71], [-4.11, 7.8, 40.29], [-3.99, 5.02, 40.29], [0.42, 2.81, 39.71], [0.17, 5.66, 39.71], [-6.06, 6.05, 39.19], [-2.05, 6.76, 39.2], [-2.19, 4.12, 38.3], [-5.91, 8.7, 38.3], [-4.05, 6.4, 37.58], [-2.97, 8.58, 37.58], [0.29, 4.23, 37.58], [1.38, 6.41, 37.58], [-7.0, 6.53, 36.86], [-1.11, 6.29, 36.85], [-3.14, 4.59, 35.96], [-4.96, 8.23, 35.97], [-0.92, 3.48, 35.46], [1.51, 4.99, 35.45], [-2.9, 7.19, 34.88], [-5.21, 5.64, 34.9], [-0.66, 6.08, 34.44], [-7.43, 6.75, 34.45], [-5.43, 8.46, 33.51], [-2.65, 4.39, 33.5], [1.35, 6.42, 32.87], [0.3, 4.24, 32.92], [-2.98, 8.59, 32.55], [-4.08, 6.42, 32.58], [-1.57, 6.5, 32.07], [-4.41, 10.65, 32.09], [-6.35, 8.89, 31.21], [0.45, 8.35, 31.19], [2.53, 7.23, 30.36], [0.23, 5.61, 30.32]], "relaxed_positions_A": [[-2.18, 6.52, 6.53], [-4.35, 4.34, 6.51], [-4.35, 4.34, 9.41], [-2.18, 6.51, 9.42], [-2.17, 6.52, 12.62], [-4.35, 4.35, 12.62], [-4.35, 4.35, 15.69], [-2.17, 6.52, 15.69], [-2.17, 6.52, 18.76], [-4.35, 4.35, 18.76], [-4.35, 4.35, 21.84], [-2.17, 6.52, 21.84], [-2.27, 6.54, 24.77], [-4.31, 4.34, 24.88], [-4.8, 4.4, 29.75], [-2.14, 6.58, 29.47], [-2.18, 10.86, 6.53], [-4.35, 8.68, 6.51], [-4.35, 8.69, 9.41], [-2.18, 10.86, 9.42], [-2.17, 10.86, 12.62], [-4.35, 8.69, 12.62], [-4.35, 8.69, 15.69], [-2.17, 10.86, 15.69], [-2.17, 10.86, 18.76], [-4.35, 8.69, 18.76], [-4.35, 8.69, 21.84], [-2.17, 10.86, 21.84], [-2.16, 10.91, 24.97], [-4.32, 8.68, 24.9], [-4.07, 9.32, 29.21], [-2.11, 11.14, 28.12], [-6.52, 6.52, 6.53], [-4.35, 13.03, 6.51], [4.34, 8.69, 9.41], [-6.52, 6.51, 9.42], [-6.52, 6.52, 12.62], [0.0, 0.0, 12.62], [0.0, 0.0, 15.69], [-6.52, 6.52, 15.69], [-6.52, 6.52, 18.76], [0.0, 0.0, 18.76], [0.0, 0.0, 21.84], [-6.52, 6.52, 21.84], [-6.48, 6.55, 24.84], [4.36, 8.69, 24.79], [-0.19, 0.02, 27.88], [-7.17, 6.69, 28.04], [2.17, 6.52, 6.53], [-0.0, 4.34, 6.51], [-0.0, 4.34, 9.41], [2.17, 6.51, 9.42], [2.17, 6.52, 12.62], [0.0, 4.35, 12.62], [0.0, 4.35, 15.69], [2.17, 6.52, 15.69], [2.17, 6.52, 18.76], [0.0, 4.35, 18.76], [0.0, 4.35, 21.84], [2.17, 6.52, 21.84], [2.18, 6.49, 24.8], [0.07, 4.33, 24.73], [-0.71, 4.38, 27.71], [1.77, 6.31, 28.19], [-2.18, 2.17, 6.53], [-0.0, 8.68, 6.51], [-0.0, 8.69, 9.41], [-2.18, 2.17, 9.42], [-2.17, 2.17, 12.62], [0.0, 8.69, 12.62], [0.0, 8.69, 15.69], [-2.17, 2.17, 15.69], [-2.17, 2.17, 18.76], [0.0, 8.69, 18.76], [0.0, 8.69, 21.84], [-2.17, 2.17, 21.84], [-2.24, 2.17, 24.77], [-0.0, 8.67, 24.91], [-0.26, 8.81, 28.11], [-2.51, 2.05, 27.95], [1.36, 7.81, 44.69], [-0.77, 0.72, 44.69], [-2.96, 1.81, 44.06], [-5.16, 11.05, 44.05], [-7.69, 4.17, 43.02], [-0.42, 8.68, 43.03], [-0.8, 2.08, 42.3], [2.46, 8.6, 42.3], [-5.14, 4.25, 42.65], [-1.89, 10.77, 42.65], [-3.76, 2.21, 41.67], [-4.35, 10.65, 41.66], [-8.55, 4.6, 40.71], [0.43, 8.26, 40.71], [-6.29, 3.47, 40.29], [-1.83, 9.39, 40.29], [2.59, 7.18, 39.71], [-2.01, 1.33, 39.71], [-3.89, 10.42, 39.19], [-4.23, 2.43, 39.2], [-0.03, 8.48, 38.3], [-8.09, 4.37, 38.3], [-1.89, 10.77, 37.58], [-5.14, 4.25, 37.58], [2.46, 8.6, 37.58], [-0.8, 2.08, 37.58], [-4.83, 10.89, 36.86], [-3.28, 1.97, 36.85], [-0.97, 8.96, 35.96], [-7.15, 3.9, 35.98], [1.24, 7.85, 35.44], [-0.65, 0.66, 35.44], [-5.09, 2.85, 34.92], [-3.06, 9.99, 34.89], [-2.83, 1.75, 34.43], [-5.31, 11.11, 34.4], [-7.62, 4.12, 33.52], [-0.51, 8.71, 33.47], [-0.78, 2.07, 32.88], [2.43, 8.62, 32.86], [-5.16, 4.26, 32.65], [-1.89, 10.77, 32.56], [-3.68, 2.24, 32.12], [-6.62, 6.3, 32.13], [-8.51, 4.59, 31.18], [-1.7, 3.85, 31.21], [0.46, 2.83, 30.26], [-1.97, 1.37, 30.34], [-0.82, 3.46, 44.69], [1.41, 5.07, 44.69], [-0.78, 6.15, 44.06], [-7.33, 6.71, 44.05], [-5.52, 8.52, 43.02], [-2.6, 4.34, 43.03], [1.38, 6.43, 42.3], [0.29, 4.26, 42.3], [-2.97, 8.6, 42.65], [-4.06, 6.43, 42.65], [-1.59, 6.55, 41.67], [-6.52, 6.31, 41.66], [-6.37, 8.94, 40.71], [-1.74, 3.91, 40.71], [-4.12, 7.82, 40.29], [-4.0, 5.04, 40.29], [0.42, 2.84, 39.71], [0.16, 5.68, 39.71], [-6.06, 6.07, 39.19], [-2.06, 6.78, 39.2], [-2.2, 4.14, 38.3], [-5.92, 8.72, 38.3], [-4.06, 6.43, 37.58], [-2.97, 8.6, 37.58], [0.29, 4.26, 37.58], [1.37, 6.43, 37.58], [-7.0, 6.55, 36.86], [-1.11, 6.31, 36.85], [-3.14, 4.61, 35.97], [-4.97, 8.25, 35.97], [-0.94, 3.51, 35.43], [1.5, 5.01, 35.42], [-2.88, 7.21, 34.9], [-5.21, 5.66, 34.92], [-0.64, 6.1, 34.41], [-7.45, 6.78, 34.44], [-5.45, 8.49, 33.5], [-2.67, 4.4, 33.5], [1.36, 6.44, 32.78], [0.3, 4.26, 32.87], [-2.98, 8.6, 32.55], [-4.07, 6.45, 32.61], [-1.57, 6.52, 32.04], [-4.41, 10.68, 32.06], [-6.35, 8.85, 31.2], [0.39, 8.38, 31.13], [2.56, 7.27, 30.4], [0.22, 5.6, 30.3]], "largest_force_eV_per_A": 0.059}, "notes_on_the_results": {"warnings": ["Spin–orbit coupling may close or invert PbSe's gap, so its edges may be out by a few tenths of an eV.", "The joined cell has rearranged, moving an atom of Pb in PbSe by 1.8 Å, and another search could end elsewhere.", "The comparison with measurements had no search of the whole zone, and took every spin–orbit shift from r²SCAN, so it doesn't test how the edges of PbSe are found here."], "why_null": "Values of electron_barrier_eV, hole_barrier_eV and interface_dipole_eV that aren't known to be sound are left out."}, "run_times": ["structure search with the learned potential PET-MAD and D3 (176 atoms): 385 s on 16 vCPUs (AMD EPYC).", "r²SCAN+rVV10 potentials and edges of a bulk crystal in our DFT code (2 atoms): 4 s on 16 vCPUs (AMD EPYC).", "HSE06 band edges of a bulk crystal in our DFT code (2 atoms): 6 s on 16 vCPUs (AMD EPYC).", "r²SCAN+rVV10 relaxation of a slab in our DFT code, 3 runs (80 to 176 atoms): 41 to 857 s each on 16 vCPUs (AMD EPYC, Intel Xeon).", "r²SCAN+rVV10 single point of a slab in our DFT code (176 atoms): 413 s on 60 vCPUs (AMD EPYC).", "r²SCAN+rVV10 single point of a slab in our DFT code, 2 runs (80 to 96 atoms): 70 to 212 s each on 16 vCPUs (AMD EPYC, Intel Xeon).", "HSE06 band edges of PbSe, at listed points and over the zone, in our DFT code (2 atoms): 9 s on 16 vCPUs (Intel Xeon).", "HSE06 band edges of PbSe over the zone, without and with spin–orbit coupling, each started from r²SCAN, in our DFT code (2 atoms): 41 s on 16 vCPUs (Intel Xeon)."]}